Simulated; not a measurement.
{"film": "amorphous In–Ga–Zn oxide (In:Ga:Zn = 1:3:6)", "defect": "one F in place of an O", "series": "F atoms in place of O in amorphous In–Ga–Zn oxide (In:Ga:Zn = 1:3:6), from site to site", "method": "Plane-wave PAW DFT in our DFT code, at the one k-point (¼, ¼, ¼) and at the film's own fixed lattice. r²SCAN found the structures, with the middle of a smooth cutoff at 330 eV in the searches and then at 540 eV. HSE06, DD-PBE0 and HISS are single points at those structures, at 510 eV. DD-PBE0 has 1/ε∞ = 0.288 of exact exchange, by the film's calculated ε∞, and HISS is a double range-separated hybrid. An even number of electrons was relaxed without spin, and then tested for a lower magnetic state in r²SCAN, but not in the hybrids. \"HSE06, relaxed\" is no single point, but has each structure converged again in HSE06. At each charge DFT relaxed starting structures about the site. Where a first round of those gave a form of the wanted sort, with an even number of electrons, a learned potential proposed more. The lowest form of that sort was taken, which needn't be the lowest in the cell. Where hops were searched, it then settled, step by step, into any lower minimum that it reaches with its charge kept, either over less than 0.2 eV or, if that minimum is no hop away, by a way no higher than its lowest hop. The film wasn't annealed about it. At +1 it's the ion F⁻ at the chosen O's site, or within 2.5 Å of it. At −1, r²SCAN searched for a form that traps two further electrons on metals, of which one lies within 4.2 Å of that site or of the ion. Where there is none, or the level (+1/−1) lies over the conduction edge, it's a shallow donor as far as this search shows, and any such trap is at most metastable. Its starts had the ion at or beside its site, so that form and level are for an ion that has had no time to diffuse away. Parting into a neutral vacancy and a distant ion is often lower, and is estimated apart, where both were calculated. That adds the vacancy's formation energy to that of the added ion that is its cell's lowest in r²SCAN, with no interaction or barrier. Charge 0 wasn't searched, since all three traps of one electron that we tested gave it to the band in a larger cell. A hop moves the defect by over 1.5 Å, or changes which anions are bonded to each other. It keeps its charge all the way, and in r²SCAN has a barrier back of at least 0.15 eV. Ways on which the charge leaves for a band weren't aimed at, and don't count. A move of under 2.5 Å counts only if the ion both loses a metal and gains one. Changing places with an O was hardly searched. A hop may only cross the void that it's in, and leaving that can take several times as much, so the lowest doesn't show how mobile it is. Its hops were aimed at places between the film's atoms. Most leave its own site vacant, though an O may move in. Those by way of a second vacancy, which may be far lower, weren't searched. A hop's barrier is r²SCAN's highest saddle over the start, with no zero-point energy or correction for images. Where it has several, those within 0.1 eV of that one were tested too, and some lower ones, as where its prefactor is large. Its rate adds the waiting time over any of them that lengthens the wait by a quarter or more in some method. An untested one may still be the slowest. A rate is along that one way, and counts no time in any minimum but the start. A hop's end may fall further. A single hop may be undone, so these aren't the activation energies of diffusion. Climbing-image nudged elastic bands (NEBs) ran towards the likeliest neighbouring minima. A saddle was sought at each hump, and any that converged was relaxed down both sides, until saddles, or NEBs with no hump, joined the two ends, or a few rounds had run. The lowest hops found are given, with each sort of end in turn. Rates are from harmonic transition-state theory with quantum modes and no thermal expansion, times Skodje and Truhlar's tunnelling factor for a parabolic barrier. A prefactor is one saddle's rate divided by exp(−barrier/kT), so it includes the zero-point energy, which the barrier leaves out. Every method's rate has r²SCAN's prefactor, in which any other mode within 15 cm⁻¹ of zero counts as 15. The modes are the whole cell's, at the lower cutoff. Structures and charges are r²SCAN's. A way that was still unjoined after a few rounds of NEBs was dropped, unless those put it under every joined hop, in which case more were run. In, Ga and Zn count as bonded to O, F or N within 2.65, 2.35 and 2.5 Å, and to Cl within 0.35 more. Two anions are bonded within 2.1 Å, or 2.3 with Cl. A metal's count of O leaves out an added O₂. Its bond to O is broken or made if it passes that length by 0.15 Å on both sides.", "film's_making": "The film is modelled by 8 cubic, periodic and stoichiometric cells of 154 atoms, with no surface and no hydrogen of their own. A learned potential cooled each from a melt, at 10 K/ps from 1,900 to 700 K, at no pressure. r²SCAN relaxed the cells to zero pressure, though a cube keeps a shear stress of about 1 GPa, and aged them: it put a vacancy (neutral, and +2) or a proton at each O, or a hydride beside each metal atom, relaxed, undid that and relaxed again, and kept any form that was over 0.04 eV lower with no O–O or metal–metal bond. A wider search can still find lower ones. A sputtered or ALD film isn't made so, and its structure may differ.", "known_errors": "At 14 sites of seven such defects in two compositions, r²SCAN's search was repeated with about twice the starts and paths. Two, of F and Cl in an O's place, found lower starts and hadn't ended. Of the others' 14 lowest barriers, eight stayed within 0.05 eV, and six fell, by 3 to 23%, so a lower hop is often missed. Converged again in cells four times as large, in r²SCAN at the lower cutoff, 13 barriers moved by 0.06 eV (root mean square; 4% of their mean), and one of them by about 20%. Another, which moves 26 atoms, didn't converge there. At the same structures, 94 r²SCAN barriers, none of them O₂'s, differed in VASP by 0.05 eV (root mean square; 4% of their mean), and the oxide ion's by 9%. Against the RPA at the same structures, 131 barriers of F, Cl, N₂ and the oxide ion differed by 8% in r²SCAN, 4% in HSE06, 5% in DD-PBE0 and 14% in HISS (root mean squares, over their mean of 1.3 eV). These defects' prefactors weren't tested, and nor was the harmonic approximation.", "lab_check": "We know of no measured barrier or rate that is surely this defect's, so these values are unchecked.", "cell": {"atoms": "In7 Ga21 Zn42 O84", "side_Å": 12.38, "film's_density_g/cm³": 5.44}, "site": "cell 2, site 146 (InGaZn2), an O that was chosen at random, apart from its cell's others, though its defect then led to a lower form of the cell", "charges": [{"charge": "+1", "start": {"it_is": "a fluoride ion", "its_anions": [{"atom": "F", "its_metals_(and_how_many_O_each_has)": "Zn at 2.08 Å (4 O), Zn at 2.11 Å (3 O), Zn at 2.13 Å (4 O)", "Bader_charge_e": -0.8}]}, "search": "36 relaxations at neighbouring places, 21 NEBs and 27 saddles, some of which may be the same", "hops": [{"hop": "F moves to another place", "its_move_Å": 1.51, "its_metals": {"kept": "Zn2", "lost": "Zn", "gained": "Zn"}, "from_its_site_at_the_start_and_the_end_Å": [2.2, 3.1], "an_O_ends_within_1_Å_of_where_it_was": false, "saddles_on_the_way": 2, "at_the_highest": "a rearrangement on the way", "film's_change": {"furthest_move": "F by 1.51 Å", "move_over_0.5_Å": "1 F and 1 O", "bonds_broken": "2 Zn–O", "bonds_made": "2 Zn–O"}, "saddle": {"its_unstable_mode_moves_most": "O", "its_anions": [{"atom": "F", "its_metals_(and_how_many_O_each_has)": "Zn at 1.94 Å (3 O), In at 2.25 Å (5 O), Zn at 2.42 Å (4 O)", "Bader_charge_e": -0.8}], "moving_O's_metals": "Zn at 1.83 Å (4 O), Zn at 1.89 Å (3 O), In at 2.02 Å (5 O)", "atoms_within_3.5_Å_of_the_moving_O_xyz": "O 0.00 0.00 0.00; Zn 0.71 1.67 0.21; Zn 1.04 -1.51 -0.46; In -1.99 0.30 0.09; F 2.50 -0.24 -0.63; O -1.16 2.45 -0.56; O -2.05 -1.90 0.06; O 0.02 -1.84 -2.16; O -1.86 0.29 2.17; O 1.05 1.31 2.34; Zn -0.16 -0.35 2.86; Zn 0.33 -0.06 -2.91; O 1.13 -3.10 0.56", "imaginary_wavenumber_cm⁻¹": 112}, "end": {"it_is": "a fluoride ion", "its_anions": [{"atom": "F", "its_metals_(and_how_many_O_each_has)": "Zn at 1.97 Å (3 O), Zn at 2.29 Å (4 O), Zn at 2.36 Å (4 O)", "Bader_charge_e": -0.81}]}, "end_over_the_start_eV": {"r²SCAN": 0.35, "HSE06": 0.38, "DD-PBE0": 0.36, "HISS": 0.32, "HSE06, relaxed": 0.37}, "barrier_eV": {"r²SCAN": 0.52, "HSE06": 0.51, "DD-PBE0": 0.49, "HISS": 0.41, "HSE06, relaxed": 0.5}, "barrier's_range_across_methods": {"eV": 0.11, "percent_of_their_mean": 23}, "zero-point_change_eV": 0.03, "rates": {"100 °C": {"prefactor_THz": 18.0, "log10_of_the_rate_per_second": {"r²SCAN": 6.2, "HSE06": 6.4, "DD-PBE0": 6.6, "HISS": 7.7, "HSE06, relaxed": 6.5}, "range_in_decades": 1.5}, "250 °C": {"prefactor_THz": 23.0, "log10_of_the_rate_per_second": {"r²SCAN": 8.4, "HSE06": 8.5, "DD-PBE0": 8.6, "HISS": 9.4, "HSE06, relaxed": 8.5}, "range_in_decades": 1.1}, "400 °C": {"prefactor_THz": 26.0, "log10_of_the_rate_per_second": {"r²SCAN": 9.5, "HSE06": 9.6, "DD-PBE0": 9.7, "HISS": 10.4, "HSE06, relaxed": 9.7}, "range_in_decades": 0.8}}}], "barriers_of_the_other_hops_that_were_found,_in_r²SCAN_at_the_lower_cutoff_eV": [1.24, 1.38, 1.54], "notes": ["It also shifts to and from a neighbouring place, over less than 0.2 eV and with too low a barrier back to count as a hop."]}], "note_on_the_runs": "A run of rough relaxations has up to four, with the time of all and the steps of the longest.", "run_times": ["rough r²SCAN relaxations of a search, in our DFT code, 30 runs (154 atoms): 244 to 2,162 s each on 4 vCPUs (AMD EPYC, AMD EPYC 9755, Intel Xeon).", "rough r²SCAN bands, with their saddles and descents, in our DFT code, 65 runs (154 atoms): 138 to 5,462 s each on 4 vCPUs (AMD EPYC, AMD EPYC 9755, Intel Xeon).", "r²SCAN saddle search and single point, in our DFT code (154 atoms): 301 s on 8 vCPUs (AMD EPYC 9755).", "single points in HSE06, DD-PBE0, HISS, with the search for lower states, in our DFT code, 2 runs (154 atoms): 36 to 37 s each on one H100.", "HSE06 saddle search and single point, in our DFT code (154 atoms): 26 s on one H100.", "r²SCAN relaxation and single point, in our DFT code (154 atoms): 204 s on 8 vCPUs (AMD EPYC 9755).", "HSE06 relaxation and single point, in our DFT code (154 atoms): 31 s on one H100.", "the whole cell's rough r²SCAN force constants, by finite differences, in our DFT code, 2 runs (154 atoms): 160 to 184 s each on one H100."]}